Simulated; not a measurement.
{"formula": "Ba3Ge6O12N2", "space_group": "P-3", "property": "lattice thermal conductivity", "of": {"temperature_K": 300}, "method": {"name": "the phonons' Boltzmann equation with three-phonon, four-phonon and isotope scattering, and wave-like tunnelling between branches, on forces from r²SCAN", "program": "The DFT code, phono3py 4.13 and FourPhonon 1.3, with our own scripts for the force constants", "known_error": "In our test of r²SCAN near 300 K on 44 crystals that are bonded in three dimensions, it lay typically 13% above single crystals' measured values and 50% above polycrystals', and one in ten was off by a factor of 2."}, "notes": ["The crystal is taken as perfectly ordered, and any mixing of its elements on one kind of site, as in a solid solution, would usually lower the conductivity, and greatly if their masses differ widely.", "The conductivity is a mean over directions, for the perfect lattice as it is at 0 K, whether or not that survives to this temperature.", "The force constants were fitted to the forces in 62 randomly displaced supercells, with Born charges found by perturbation theory with r²SCAN.", "The strongest bonds set the cubic forces' share, which says little of a loosely held atom.", "The carriers' medians are weighted by the heat that each mode carries, and that of the free path needn't be the product of the other two. These medians follow whichever modes still carry the heat, so more scattering can raise them.", "Branches are counted from the lowest at each wavevector.", "The phonons' mesh has 343 wavevectors, and a listed mode's share of the heat is that of all its equivalent wavevectors together. The modes nearest Γ also stand for the longer waves that the mesh misses, so their shares, and those of the lowest frequencies, depend on the mesh.", "Tunnelling between branches is in the conductivity, and is left out of the shares of the heat and of the medians.", "An element's sites are numbered in the order in which the structure lists them.", "Wavevectors q are in the reciprocal axes of the conventional cell.", "The remaining notes are on the crystal's structure and ground state.", "The gap in r²SCAN is typically 20 to 30% too narrow, by our tests."], "structure": {"cell": {"a": 7.774, "c": 6.648}, "sites": [["Ba", "1a", 0, 0, 0], ["Ba", "2d", "1/3", "2/3", 0.1062], ["Ge", "6g", 0.1624, 0.4035, 0.6176], ["O", "6g", 0.0218, 0.3168, 0.3913], ["O", "6g", 0.0469, 0.3571, 0.8454], ["N", "2d", "1/3", "2/3", 0.5621]], "relaxed_in": "r²SCAN", "starting_structure": "a guess, made by putting other elements into another crystal's structure, and relaxing or resizing it with learned potentials"}, "values": {"conductivity_W_per_m_K": 1.8, "conductivity_by_axis_W_per_m_K": {"a": 2.0, "b": 2.0, "c": 1.2}, "isotopically_pure_conductivity_W_per_m_K": 1.8, "conductivity_in_100_nm_grains_W_per_m_K": 1.5, "conductivity_by_axis_within_one_100_nm_grain_W_per_m_K": {"a": 1.7, "b": 1.7, "c": 0.93}, "frequency_below_which_heat_is_carried_in_100_nm_grains_cm-1": {"50%": 56, "90%": 286}, "percent_of_heat_by_the_lowest_three_branches_in_100_nm_grains": 51, "lattice_thermal_diffusivity_mm2_per_s": 0.86, "isochoric_heat_capacity_MJ_per_m3_K": 2.05, "heat_carriers": {"median_free_path_nm": 12, "median_speed_km_per_s": 2.2, "median_lifetime_ps": 5.7, "percent_of_heat_capacity_that_carries_half_the_heat": 0.78}, "frequency_below_which_heat_is_carried_cm-1": {"50%": 41, "90%": 231}, "percent_of_heat_by_frequency_cm-1": {"0 to 50": 58, "50 to 100": 17, "100 to 150": 7, "150 to 200": 6, "200 to 250": 3, "250 to 300": 1, "300 to 350": 3, "over 350": 4}, "percent_of_heat_by_branch": {"1": 23, "2": 21, "3": 17, "4": 3, "5": 2, "6": 1, "7 to 69": 32}, "modes_that_carry_the_most_heat": [{"branch": 1, "at": "q = (1/7, 0, 0)", "equivalent_wavevectors": 6, "frequency_cm-1": 14, "speed_km_per_s": 2.4, "lifetime_ps": 46, "percent_of_heat": 6.8}, {"branch": 3, "at": "q = (1/7, 0, 0)", "equivalent_wavevectors": 6, "frequency_cm-1": 36, "speed_km_per_s": 4.8, "lifetime_ps": 11, "percent_of_heat": 6.4}, {"branch": 3, "at": "q = (0, 0, 1/7)", "equivalent_wavevectors": 2, "frequency_cm-1": 31, "speed_km_per_s": 4.1, "lifetime_ps": 24, "percent_of_heat": 4.0}, {"branch": 1, "at": "q = (0, 1/7, 1/7)", "equivalent_wavevectors": 6, "frequency_cm-1": 26, "speed_km_per_s": 2.9, "lifetime_ps": 19, "percent_of_heat": 3.8}, {"branch": 2, "at": "q = (0, 1/7, 1/7)", "equivalent_wavevectors": 6, "frequency_cm-1": 29, "speed_km_per_s": 3.2, "lifetime_ps": 16, "percent_of_heat": 3.6}, {"branch": 2, "at": "q = (1/7, 0, 0)", "equivalent_wavevectors": 6, "frequency_cm-1": 21, "speed_km_per_s": 3.0, "lifetime_ps": 15, "percent_of_heat": 3.6}, {"branch": 2, "at": "q = (1/7, 0, 1/7)", "equivalent_wavevectors": 6, "frequency_cm-1": 26, "speed_km_per_s": 2.6, "lifetime_ps": 22, "percent_of_heat": 3.3}, {"branch": 3, "at": "q = (0, 1/7, 1/7)", "equivalent_wavevectors": 6, "frequency_cm-1": 41, "speed_km_per_s": 3.9, "lifetime_ps": 7.1, "percent_of_heat": 2.5}], "heat_capacity_weighted_anharmonic_linewidth_percent_of_frequency": 2.6, "cubic_forces_at_classical_thermal_displacements_percent_of_harmonic": 16, "four_phonon_percent_of_heat_carrying_phonons_scattering": 14, "tunnelling_percent_of_conductivity": 19}, "ground_state": {"method": "r²SCAN", "program": "dft", "energy_above_hull_meV_per_atom": 0, "magnetic_order": "none"}, "notes_on_the_results": {"notes": ["The conductivity would be 15% higher without four-phonon scattering, and unchanged in the relaxation-time approximation.", "Our own correction for the longest sound waves, which phono3py's mesh samples poorly, gives 13% of the conductivity.", "The grains' walls are taken to scatter every phonon. The conductivity in grains includes 0.34 W/(m K) of tunnelling, which was calculated again with the walls' scattering added to the modes' widths. The values by axis within one grain include tunnelling.", "Tunnelling isn't calculated again for the mean values without four-phonon scattering and with one isotope of each element, but is held at 0.34 W/(m K).", "By the fitted force constants, the lowest optical mode at Γ is 57 cm⁻¹, moving the atoms mostly along c, with 79% of its kinetic energy on Ba (68% on Ba1 and 11% on Ba2) and 18% on O (15% on O1); and the lowest mode of the waves that double the cell, at A, is 43 cm⁻¹, moving the atoms mostly perpendicular to c, with 79% of its kinetic energy on Ba (50% on Ba2 and 29% on Ba1) and 12% on O. A mode can be low because its atoms are heavy, so these shares needn't show which atom is held most loosely.", "A separate calculation of its harmonic spectrum, by frozen waves, found no imaginary mode at its own wavevectors."]}, "run_times": {"this_property": ["Drawing of randomly displaced supercells: 2 s on 4 vCPUs (Intel Xeon).", "r²SCAN single point, 64 runs: from 7 s (69 atoms, 4 k-points) to 26 s (115 atoms, 2×2×2 k-mesh) on 16 vCPUs, summing to 14 min.", "r²SCAN single point, 2 runs (69 atoms, 2 k-points): 13 s each on 4 vCPUs (AMD EPYC).", "r²SCAN DFPT permittivity and Born charges with their ground state (23 atoms, 36 k-points, further k-points of its own for the field's response): 19 s on 16 vCPUs (AMD EPYC).", "phono3py and FourPhonon, phonon Boltzmann transport with three-phonon scattering and randomly sampled four-phonon processes, after a fit of force constants to given forces (23 atoms, 343 three-phonon q-points): 5.3 min on 16 vCPUs (AMD EPYC).", "Together these used 5.4 vCPU-hours."]}}